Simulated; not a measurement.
{"series": "Adsorption of ammonia and the primary amines, RNH2, on amorphous SiO₂ with 2.1 OSiMe₃ and 2.1 OH per nm²", "what_changes": "the group R", "about": "These values are gathered from the members' own records, and the series may have further members that aren't given here. A pair of members is compared in the methods that have both. The methods disagree on it if two put it in opposite orders, each by more than any stated margin, and it's otherwise too close to tell if one is within that margin. Signs are counted likewise. A percentage is null where the mean size is within the margin. Agreement between methods doesn't show that they're right.", "quantities": [{"quantity": "adsorption energy, in eV", "methods_and_checks": ["Plane-wave PAW DFT, with one adsorbate in a periodic slab's cell. A learned potential proposed the poses, r²SCAN+rVV10 relaxed the best, and the other functionals took its lowest structure, which they relaxed again on metals and left as it was elsewhere, so another form may be lower in them. Each value is for the lowest structure found in which the adsorbate stays whole, counted from the clean slab and the free adsorbate, and is negative for binding. A member that reacted in every start, or in effect in its lowest structure, is missing. Reactions weren't searched for and no barrier was calculated, so a member with no remark on a lower product may be only metastable too. Members can also differ in their cell, as each one's coverage shows, and unlike surfaces in their slab's thickness and in how fully they're ended."], "members": [{"member": "NH3", "note": "0.7 per nm²; hydrogen-bonded, reaching below the outermost atoms; counted from a metastable form of the clean slab; its class is unchecked against measurements; its own record has a doubt", "r²SCAN+rVV10": -0.69, "rev-vdW-DF2": -0.6, "RPBE-D3": -0.6, "HSE06-D3": -0.64, "ωB97M-V": -0.66}, {"member": "BuNH2", "note": "0.7 per nm²; hydrogen-bonded, reaching below the outermost atoms; counted from a metastable form of the clean slab; its class is unchecked against measurements; its own record has a doubt", "r²SCAN+rVV10": -1.0, "rev-vdW-DF2": -0.93, "RPBE-D3": -0.95, "HSE06-D3": -0.96, "ωB97M-V": -1.01}, {"member": "aniline", "note": "0.7 per nm²; hydrogen-bonded, reaching below the outermost atoms; counted from a metastable form of the clean slab; its class is unchecked against measurements; its own record has a doubt", "r²SCAN+rVV10": -0.82, "rev-vdW-DF2": -0.72, "RPBE-D3": -0.78, "HSE06-D3": -0.82, "ωB97M-V": -0.88}], "agreement": {"margin": 0.05, "all methods": {"on_each_member's_sign": {"agree": 3, "disagree": 0}, "on_each_pair's_order": {"agree": 3, "disagree": 0}}, "rev-vdW-DF2 against r²SCAN+rVV10": {"on_each_member's_sign": {"agree": 3, "disagree": 0}, "on_each_pair's_order": {"agree": 3, "disagree": 0}, "mean_difference": 0.0867, "mean_absolute_difference_as_percent_of_the_mean_size": 10.4, "mean_absolute_difference_in_changes_between_members_as_percent_of_their_mean_size": 9.7}, "RPBE-D3 against r²SCAN+rVV10": {"on_each_member's_sign": {"agree": 3, "disagree": 0}, "on_each_pair's_order": {"agree": 3, "disagree": 0}, "mean_difference": 0.06, "mean_absolute_difference_as_percent_of_the_mean_size": 7.2, "mean_absolute_difference_in_changes_between_members_as_percent_of_their_mean_size": 16.1}, "HSE06-D3 against r²SCAN+rVV10": {"on_each_member's_sign": {"agree": 3, "disagree": 0}, "on_each_pair's_order": {"agree": 3, "disagree": 0}, "mean_difference": 0.03, "mean_absolute_difference_as_percent_of_the_mean_size": 3.6, "mean_absolute_difference_in_changes_between_members_as_percent_of_their_mean_size": 16.1}, "ωB97M-V against r²SCAN+rVV10": {"on_each_member's_sign": {"agree": 3, "disagree": 0}, "on_each_pair's_order": {"agree": 3, "disagree": 0}, "mean_difference": -0.0133, "mean_absolute_difference_as_percent_of_the_mean_size": 4.0, "mean_absolute_difference_in_changes_between_members_as_percent_of_their_mean_size": 29.0}}}]}